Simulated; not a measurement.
{"formula": "Sc5SiS5", "space_group": "C2/m", "property": "orbital make-up of the electronic states", "method": {"name": "r²SCAN, with Löwdin's projections of the states", "program": "our DFT code", "known_error": "In our tests on 61 crystals, our DFT code and VASP agreed within 0.05 eV on a centre and 1 point on a share nine times in ten, but another choice of orbitals often changes a share by 10 to 60% of itself, and typically moves a centre by 0.1 eV, or by 0.3 for an early metal's d and 0.7 for a metal's p."}, "notes": ["Our DFT code projects the states on free atoms' orbitals, made orthogonal by Löwdin's method, and our own script averages over energy, so counts and shares are approximate.", "A shell's centre is the mean energy of the middle 80% of its filled states, over all its element's atoms, and its marks are the means around their 10% and 90% points. Its count includes its share of the bonds, so a formally empty shell has one too.", "Energies are from the Fermi level, and states are counted down to −17 eV. A shell may have gaps between its marks, so its centre is a mean and needn't be a level. Weight in a distant band can pull a mark far out, and the centre too.", "Densities of states are of both spins, and are converged to about 5%, except beside narrow peaks and in dips. Those at the Fermi level are averaged over about 0.1 eV, so beside a steep edge they take in its tail.", "The rest of the states lies in shells that aren't named, such as most elements' outer s, or in no orbital, as between the atoms. Most metals' empty p shells aren't projected on, so their neighbours' counts and shares take in part of that weight.", "The d shell of Sc is wide enough to take in part of the neighbours' states, so its weight in the filled states and at the Fermi level can be too high."], "structure": {"cell": {"a": 11.765, "b": 5.243, "c": 7.428, "beta": 108.39}, "sites": [["Sc", "2a", 0, 0, 0], ["Sc", "4i", 0.3349, 0, 0.6634], ["Sc", "4i", 0.3391, 0, 0.1754], ["Si", "2b", 0, 0.5, 0], ["S", "2d", 0, 0.5, 0.5], ["S", "4i", 0.1705, 0, 0.3333], ["S", "4i", 0.172, 0, 0.8406]], "relaxed_in": "r²SCAN", "starting_structure": "a guess, made by putting other elements into a known structure and scaling its cell"}, "values": {"filled_shells": {"Sc 3d": {"electrons_per_atom": 1.8, "centre_eV": null, "lower_mark_eV": null, "upper_mark_eV": -0.9}, "Si 3p": {"electrons_per_atom": 3.4, "centre_eV": -2.13, "lower_mark_eV": -4.8, "upper_mark_eV": -1.3}, "S 3p": {"electrons_per_atom": 4.8, "centre_eV": -4.3, "lower_mark_eV": -5.6, "upper_mark_eV": -2.7}}, "states_at_the_fermi_level_per_eV_per_atom": 0.21, "mean_states_per_eV_per_atom_in_ranges_from_the_fermi_level": {"−1.5 to 0 eV": 0.14, "−0.3 to 0 eV": 0.18, "0 to 0.3 eV": 0.26, "0 to 1.5 eV": 0.51}, "shares_at_the_fermi_level_percent": {"Sc 3d": 83, "S 3p": 7, "Si 3p": 4, "the rest": 6}, "states_at_the_fermi_level_per_eV_per_atom_of_its_element": {"Sc 3d": 0.37, "Si 3p": 0.087, "S 3p": 0.034}}, "ground_state": {"method": "r²SCAN", "program": "our DFT code", "energy_above_hull_meV_per_atom": 31, "magnetic_order": "none"}, "notes_on_the_results": {"notes": ["Part of Sc 3d lies far down, among the s bands, which pull its lower mark down to −8.9 eV, and can pull its centre too, which comes out at −3.55 eV, so neither is given as a value.", "Within 1.5 eV of the Fermi level the density of states, per eV and atom and averaged over about 0.1 eV, is highest (1.20) at the upper end of that range. Within 1.5 eV of the Fermi level it is lowest (0.018) at −0.80 eV."]}, "run_times": {"this_property": ["Our DFT code, r²SCAN single point with density of states (11 atoms, 320 k-points, 1,960-point k-mesh for the density of states): 36 s on 16 vCPUs (AMD EPYC)."]}}